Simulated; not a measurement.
{"material": "P4mm PbTiO₃(100) on Pm-3m RbAu(110)", "family": "junctions of semiconductors and insulators", "design": {"substrate": "RbAu", "film": "PbTiO3", "fit": 1}, "method": "One abrupt interface between two stoichiometric slabs in vacuum, at 0 K, with the film strained to the substrate. Indices are on the axes of each space group's standard setting. Each crystal was relaxed beforehand in r²SCAN+rVV10 in VASP. The learned potential PET-MAD ranked its faces and endings, and with D3 chose the arrangement, and but for magnetic metals and some other magnets set the film's thinning and inner displacements and each slab's far face, which DFT holds as they are. r²SCAN+rVV10 in our DFT code (PAW, 480 eV, dipole correction) relaxed up to 6 Å on each side of the interface, and the same atoms of each slab alone, for up to three pairs of endings. The values are those of the pair with the highest work of separation less the cost of its two cuts, which is the potential's less what the bare slabs gain in DFT. Band edges are those of the unstrained bulk crystals in HSE06, plus any spin–orbit shift from r²SCAN in VASP, lined up by the atoms' potentials in each slab's middle, and followed to the interface along any field there.", "check_against_measurements": {"summary": "The valence offsets were compared with published measurements on 103 pairs, whatever face was measured, and the conduction offsets on 40, many of them derived from measured gaps. They were 0.91 and 0.93 eV off (root mean square). Half of the valence offsets were within 0.38 eV, but 19 missed by over 1 eV, and the worst by 3.9 eV. Sorted afterwards, those with a face that is said to be made neutral by a partly filled plane, or with a warning of a field, did no better than predicting no change, and those with a gap of over 6 eV were about 1.2 eV off. The work and the dipole are unchecked. About a fifth of the library was added after this comparison: most of its magnets, ordered alloys and semimetals, every crystal of over 24 atoms, and those with Pr, Nd or a noble gas.", "properties": {"valence offset": {"bar": "missed, with a mean error in a change of 0.92 eV, against a bar of 0.35 and 1.76 for predicting no change", "least_change_taken_as_resolved": "0.95 eV"}, "conduction offset": {"bar": "missed, with a mean error in a change of 0.70 eV, against a bar of 0.35 and 1.42 for predicting no change", "least_change_taken_as_resolved": "0.95 eV"}}}, "warnings": ["Nothing tests how far the two crystals would react in time, or whether this interface could be grown. Other faces, endings or oxygen contents can give very different values."], "substrate": {"formula": "RbAu", "space_group": "Pm-3m", "lattice_lengths_A": [4.047, 4.047, 4.047], "face": "(110)", "cells_in_the_ending": 1, "outer_planes_before_relaxing": "RbAu, RbAu at 2.9 Å", "on_the_relaxed_bare_face": "each element's outermost atom lies at a depth of 0.0 Å for Rb and 0.2 Å for Au", "hse06_gap_eV": 0.18, "r2scan_rvv10_gap_without_spin_orbit_coupling_eV": 0.38, "spin_orbit_coupling_included": true, "bare_ionisation_energy_eV": 2.87, "bare_electron_affinity_eV": 2.69}, "film": {"formula": "PbTiO3", "space_group": "P4mm", "lattice_lengths_A": [3.895, 3.895, 4.133], "face": "(100)", "cells_in_the_ending": 1, "outer_planes_before_relaxing": "TiO₂, PbO at 1.9 Å", "on_the_relaxed_bare_face": "each element's outermost atom lies at a depth of 0.0 Å for O, 0.2 Å for Ti and 1.9 Å for Pb", "note": "The lattice lengths are the unstrained crystal's, and the bare levels the strained film's.", "hse06_gap_eV": 2.86, "r2scan_rvv10_gap_without_spin_orbit_coupling_eV": 2.0, "spin_orbit_coupling_included": true, "bare_ionisation_energy_eV": 6.23, "bare_electron_affinity_eV": 3.37}, "fit": "3 cells of PbTiO₃(100) on 2 of RbAu(110), with [001] along [001], in 46.3 Å² and 107 atoms; the film is strained by −2.1% and −2.1% in the plane and +1.9% along its normal", "values": {"valence_offset_eV": -2.34, "conduction_offset_eV": 0.33, "work_of_separation_J_per_m2": 0.78, "shortest_distance_across_A": 2.78, "interface_dipole_eV": 1.01, "alignment": "straddling (type I), with the lower conduction edge in RbAu and the higher valence edge in RbAu"}, "standard_errors": {}, "definitions": {"valence_offset_eV": "The film's valence edge less the substrate's.", "conduction_offset_eV": "The film's conduction edge less the substrate's.", "work_of_separation_J_per_m2": "The energy to part the interface into two relaxed slabs, with the film still strained.", "shortest_distance_across_A": "The shortest distance between an atom of the substrate and one of the film.", "interface_dipole_eV": "How far joining raises the film's levels against the substrate's, from where a common vacuum level puts them."}, "search": ["the learned potential PET-MAD, with D3's dispersion, relaxed 32 placings of 2 pairs of endings, and has a work of separation of 0.79 J/m² for this one", "RbAu ends, before relaxing and in one cell of its face, in RbAu, RbAu at 2.9 Å", "PbTiO₃ ends, before relaxing and in one cell of its face, in TiO₂, PbO at 1.9 Å"], "other_endings": ["in the same DFT with PbTiO₃ ending in PbO, TiO₂ at 1.9 Å, which ranks 0.22 J/m² behind: valence offset −1.60 eV, conduction offset +1.08 eV, dipole +0.57 eV and work of separation 0.56 J/m², with a bare ionisation energy of 5.04 eV for PbTiO₃ and O–Rb nearest across (its joined cell's furthest atom, of Au, moved 0.32 Å)"], "bonding": "shortest distance across 2.78 Å (O–Rb, the film's atom first); contacts within 1.17 times their covalent radii and 0.7 Å of both atoms' shortest: O–Rb 15.1 per nm² at 2.78–3.34 Å, Ti–Au 4.3 per nm² at 2.85–2.93 Å, Ti–Rb 4.3 per nm² at 3.43–3.47 Å", "structure": {"cell_A": [[4.047, 0.0, 0.0], [0.0, 11.445, 0.0], [0.0, 0.0, 53.76]], "symbols": "Rb Au Rb Au Rb Au Rb Au Rb Au Rb Au Rb Au Rb Au Rb Au Rb Au Rb Au Rb Au Rb Au Rb Au Rb Au Rb Au Pb O Ti O O Pb O Ti O O Pb O Ti O O Pb O Ti O O Pb O Ti O O Pb O Ti O O Pb O Ti O O Pb O Ti O O Pb O Ti O O Pb O Ti O O Pb O Ti O O Pb O Ti O O Pb O Ti O O Pb O Ti O O Pb O Ti O O", "substrate_atoms": 32, "positions_from_the_learned_potential_A": [[4.04, 2.87, 6.73], [2.02, 0.01, 6.91], [4.04, 0.0, 9.66], [2.02, 2.87, 9.58], [0.0, 2.86, 12.47], [2.02, 0.0, 12.47], [0.0, 0.0, 15.33], [2.02, 2.86, 15.33], [0.0, 2.86, 18.19], [2.02, 0.0, 18.19], [0.0, 0.0, 21.05], [2.02, 2.86, 21.05], [0.01, 2.88, 23.97], [2.03, 11.4, 23.89], [4.04, 11.03, 26.77], [2.05, 3.12, 26.71], [4.04, 8.59, 6.73], [2.02, 5.73, 6.91], [4.04, 5.73, 9.66], [2.02, 8.59, 9.58], [0.0, 8.58, 12.47], [2.02, 5.72, 12.47], [0.0, 5.72, 15.33], [2.02, 8.58, 15.33], [0.0, 8.58, 18.19], [2.02, 5.72, 18.19], [0.0, 5.72, 21.05], [2.02, 8.58, 21.05], [0.01, 8.53, 23.75], [2.03, 5.74, 23.89], [0.02, 5.83, 26.87], [2.04, 8.36, 26.41], [3.66, 6.14, 47.03], [2.24, 8.05, 47.03], [1.93, 8.05, 45.16], [0.15, 8.04, 45.15], [2.28, 6.13, 45.12], [3.82, 6.17, 43.1], [2.22, 8.03, 43.12], [1.94, 8.08, 41.16], [0.16, 7.99, 41.16], [2.24, 6.13, 41.15], [3.83, 6.21, 39.17], [2.21, 8.02, 39.17], [1.94, 8.08, 37.19], [0.16, 7.99, 37.19], [2.24, 6.13, 37.19], [3.83, 6.21, 35.2], [2.21, 8.02, 35.2], [1.95, 8.05, 33.25], [0.16, 8.05, 33.18], [2.25, 6.16, 33.23], [3.85, 6.19, 31.08], [2.19, 8.08, 31.15], [1.93, 8.11, 29.21], [0.16, 8.07, 29.21], [2.17, 6.13, 29.06], [3.66, 9.96, 47.03], [2.24, 0.42, 47.03], [1.93, 0.42, 45.16], [0.15, 0.41, 45.15], [2.28, 9.95, 45.12], [3.82, 9.99, 43.1], [2.22, 0.4, 43.12], [1.94, 0.45, 41.16], [0.16, 0.36, 41.16], [2.24, 9.94, 41.15], [3.83, 10.02, 39.17], [2.21, 0.39, 39.17], [1.94, 0.45, 37.19], [0.16, 0.36, 37.19], [2.24, 9.94, 37.19], [3.83, 10.02, 35.2], [2.21, 0.39, 35.2], [1.93, 0.44, 33.3], [0.15, 0.39, 33.27], [2.25, 9.93, 33.25], [3.89, 9.88, 31.26], [2.17, 0.28, 31.34], [1.94, 0.41, 29.56], [0.14, 0.45, 29.39], [2.18, 10.04, 29.07], [3.66, 2.33, 47.03], [2.24, 4.23, 47.03], [1.93, 4.23, 45.16], [0.15, 4.22, 45.15], [2.28, 2.32, 45.12], [3.82, 2.36, 43.1], [2.22, 4.22, 43.12], [1.94, 4.27, 41.16], [0.16, 4.18, 41.16], [2.24, 2.31, 41.15], [3.83, 2.39, 39.17], [2.21, 4.21, 39.17], [1.94, 4.27, 37.19], [0.16, 4.18, 37.19], [2.24, 2.31, 37.19], [3.83, 2.39, 35.2], [2.21, 4.21, 35.2], [1.94, 4.26, 33.23], [0.16, 4.25, 33.22], [2.22, 2.33, 33.21], [3.92, 2.41, 31.15], [2.19, 4.33, 31.23], [1.94, 4.23, 29.33], [0.15, 4.23, 29.32], [2.18, 2.3, 29.5]], "relaxed_positions_A": [[4.04, 2.87, 6.73], [2.02, 0.01, 6.91], [4.04, 0.0, 9.66], [2.02, 2.87, 9.58], [0.0, 2.86, 12.47], [2.02, 0.0, 12.47], [0.0, 0.0, 15.33], [2.02, 2.86, 15.33], [0.0, 2.86, 18.19], [2.02, 0.0, 18.19], [0.0, 0.0, 21.05], [2.02, 2.86, 21.05], [0.01, 3.06, 23.97], [2.04, 11.68, 24.07], [4.05, 10.69, 26.85], [2.05, 2.81, 26.77], [4.04, 8.59, 6.73], [2.02, 5.73, 6.91], [4.04, 5.73, 9.66], [2.02, 8.59, 9.58], [0.0, 8.58, 12.47], [2.02, 5.72, 12.47], [0.0, 5.72, 15.33], [2.02, 8.58, 15.33], [0.0, 8.58, 18.19], [2.02, 5.72, 18.19], [0.0, 5.72, 21.05], [2.02, 8.58, 21.05], [0.01, 8.82, 23.72], [2.04, 6.11, 24.02], [0.02, 5.59, 26.87], [2.05, 7.99, 26.29], [3.64, 6.1, 47.01], [2.23, 8.0, 47.01], [1.91, 8.0, 45.13], [0.13, 7.99, 45.12], [2.26, 6.09, 45.1], [3.8, 6.13, 43.08], [2.2, 7.99, 43.1], [1.93, 8.04, 41.13], [0.14, 7.95, 41.13], [2.23, 6.09, 41.13], [3.82, 6.17, 39.15], [2.2, 7.98, 39.15], [1.93, 8.04, 37.16], [0.14, 7.95, 37.16], [2.23, 6.09, 37.16], [3.82, 6.17, 35.18], [2.2, 7.98, 35.18], [1.93, 8.01, 33.21], [0.14, 8.01, 33.15], [2.23, 6.12, 33.21], [3.85, 6.17, 31.05], [2.17, 8.04, 31.11], [1.92, 8.07, 29.14], [0.15, 8.03, 29.14], [2.16, 6.07, 29.04], [3.64, 9.91, 47.01], [2.23, 0.37, 47.01], [1.91, 0.37, 45.13], [0.13, 0.36, 45.12], [2.26, 9.91, 45.1], [3.8, 9.94, 43.08], [2.2, 0.36, 43.1], [1.93, 0.41, 41.13], [0.14, 0.32, 41.13], [2.23, 9.9, 41.13], [3.82, 9.98, 39.15], [2.2, 0.35, 39.15], [1.93, 0.41, 37.16], [0.14, 0.32, 37.16], [2.23, 9.9, 37.16], [3.82, 9.98, 35.18], [2.2, 0.35, 35.18], [1.92, 0.39, 33.26], [0.14, 0.35, 33.24], [2.23, 9.89, 33.24], [3.89, 9.84, 31.2], [2.14, 0.2, 31.3], [1.93, 0.38, 29.51], [0.13, 0.41, 29.36], [2.16, 9.99, 28.99], [3.64, 2.28, 47.01], [2.23, 4.19, 47.01], [1.91, 4.19, 45.13], [0.13, 4.18, 45.12], [2.26, 2.28, 45.1], [3.8, 2.31, 43.08], [2.2, 4.18, 43.1], [1.93, 4.22, 41.13], [0.14, 4.13, 41.13], [2.23, 2.27, 41.13], [3.82, 2.35, 39.15], [2.2, 4.16, 39.15], [1.93, 4.22, 37.16], [0.14, 4.13, 37.16], [2.23, 2.27, 37.16], [3.82, 2.35, 35.18], [2.2, 4.16, 35.18], [1.93, 4.22, 33.21], [0.15, 4.21, 33.21], [2.2, 2.28, 33.17], [3.94, 2.34, 31.14], [2.17, 4.31, 31.23], [1.93, 4.18, 29.35], [0.13, 4.16, 29.32], [2.16, 2.25, 29.53]], "largest_force_eV_per_A": 0.079}, "run_times": ["structure search with the learned potential PET-MAD and D3 (107 atoms): 249 s on 16 vCPUs (AMD EPYC).", "r²SCAN+rVV10 potentials and edges of a bulk crystal in our DFT code, 2 runs (2 to 5 atoms): 3 to 4 s each on 16 vCPUs (AMD EPYC).", "HSE06 band edges of a bulk crystal in our DFT code, 2 runs (2 to 5 atoms): 4 to 10 s each on 16 vCPUs (AMD EPYC).", "r²SCAN+rVV10 relaxation of a slab in our DFT code, 5 runs (32 to 107 atoms): 26 to 402 s each on 16 vCPUs (AMD EPYC, Intel Xeon).", "r²SCAN+rVV10 single point of a slab in our DFT code, 5 runs (32 to 107 atoms): 16 to 162 s each on 16 vCPUs (AMD EPYC, Intel Xeon)."]}